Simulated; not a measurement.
{"reaction": "SiH2Cl2 + CH3CH2OH → SiH2ClOCH2CH3 + HCl", "what": "Protolysis in the gas: the CH3CH2O of CH3CH2OH takes the place of Cl on Si, and that leaves with its H.", "about": "One reaction of two uncharged molecules in the gas. The first is a precursor for atomic layer or chemical vapour deposition, a fragment of one or the product of its earlier exchanges, and the other a co-reactant, etchant, by-product or radical that it may meet. Such reactions run where doses overlap, and are only analogues of those on a surface. The reaction was listed by rule, so the same pair may react faster in another way, and its molecules may never have been made. Each is taken as a monomer, though some, such as BH3 and many of Al's, dimerise. Formulas show which atoms are joined, and no multiple bonds.", "method": {"program": "PySCF 2.15.1, in Gaussian basis sets with density fitting. Elements beyond Kr have scalar-relativistic core potentials, and lighter ones no relativity.", "search": "The learned potential OrbMol-v2 searched each molecule's shapes, conformers and spins. It sought the path from random guesses with the bonds half made, and by drawing the free molecules together, and followed each saddle down on both sides. Isomers of one complex are taken to interconvert freely.", "structures": "The lowest few forms of each molecule and the lowest path's saddles were relaxed in ωB97X-D3(BJ), in def2-TZVP with def2-SVP on C and H. So were that path's intermediates, and the reactants' complex and the deepest one where the potential binds them by over 34 kJ/mol, in one whole spin. That functional also gave the harmonic vibrations (by finite differences), the dipoles, the Mayer bond orders and the Hirshfeld charges, whose free atoms are spherical, spin-restricted Hartree–Fock ones.", "energies": "Single points on those structures in def2-TZVPD, with no counterpoise correction. ωB97M-V is the main method, and each molecule has the spin that is lowest in it. Open shells are unrestricted, and so is a singlet saddle, pair's complex or molecule with a partly filled d shell, where ωB97X-D3(BJ) finds that lower. Those states were tested for stability only in that functional, from which the others start. The d⁰ molecules of Cr, Ru and Os were tested too, unless a doubt says otherwise, but are taken as open shells only where all four functionals prefer that by 8 kJ/mol or more, since exact exchange favours it. Other singlet molecules are restricted and untested. r²SCAN has no exact exchange, and usually puts barriers too low. Spin–orbit coupling is left out, but for the levels of free O, OH and halogen atoms, which are from separate first-order PBE0 runs in our DFT code.", "CCSD(T)": "On restricted Hartree–Fock orbitals with a frozen core, in def2-TZVPP, plus MP2's change on going to def2-QZVPP. It isn't extrapolated to a complete basis. Transition metals' outer s and p shells, and the d shells of Ga to Br and In to I, are correlated in these valence bases with no counterpoise correction, which overbinds their saddles and complexes (by up to 26 kJ/mol, or 39%, in a few tests in MP2).", "thermal_terms": "Ideal gases at 1 bar, of rigid rotors with unscaled harmonic vibrations, each in one conformer. The entropy of modes under about 100 cm⁻¹ is damped by Grimme's formula. All the methods share these terms.", "rates": "Transition-state theory from the free reactants over each saddle, with Eckart's tunnelling. That is in series with their meeting, as hard spheres 5 Å across, and with the products' parting, by detailed balance with such a meeting (or for a single product, with its falling apart at kT/h). They're forward rates, in the limit of high pressure, with any complex in a steady state. An error of 10 kJ/mol changes one eightfold at 300 °C. The shared entropies' error can be tenfold too, and isn't in the spread."}, "known_errors": ["Against measurements on small molecules, ωB97M-V missed three of our five marks. Its reaction enthalpies are off by 7 kJ/mol on average (8%) in 27 cases with no transition metal, which passed, and by 20 (24%) in 14 with one, which missed. Its 16 rates of abstraction are off threefold on average, which passed. Its 12 other rates are off twentyfold, and their changes between like cases by 106%, which missed. The worst are its only two of transition metals: Ti(NMe2)4 with NH3 is ten million times too slow, for no known reason, and Fe(CO)4 with H2, which changes spin, 20,000 times too fast. Its 20 activation energies are off by 7 kJ/mol (42%), which missed. In that order CCSD(T), which lacks that Ti case, is off by 6%, 16%, elevenfold, eightfold and 21%. Four more cases have no calculated rate. Nearly all the rates are of silanes and germanes, and none is of Mo, W, Ru, Rh or Ir, nor of an exchange between centres, a silylation, an addition to an oxo or a transfer of O.", "In 47 random cases with a rate, most of them small, a separate search from other random starts gave one over ten times higher in 1 (2%), by 300,000 times, and over ten times lower in 2.", "DFT refines only the potential's lowest saddle for a stage, unless that fails. "], "molecules": {"SiH2Cl2": {"spin": "singlet", "reacting_bonds": ["Si–Cl 2.04 Å, order 1.18"], "charges_e": ["Si +0.35"], "dipole_D": 1.23, "symmetry_number": 2}, "CH3CH2OH": {"spin": "singlet", "reacting_bonds": ["H–O 0.96 Å, order 0.98"], "dipole_D": 1.66, "symmetry_number": 1}, "SiH2ClOCH2CH3": {"spin": "singlet", "reacting_bonds": ["Si–O 1.63 Å, order 1.20"], "charges_e": ["Si +0.40"], "dipole_D": 1.73, "symmetry_number": 1}, "HCl": {"spin": "singlet", "reacting_bonds": ["H–Cl 1.28 Å, order 0.99"], "dipole_D": 1.26, "symmetry_number": 1}}, "reaction_enthalpy_at_298_K_kJ_mol": {"ωB97M-V": -17.3, "PW6B95-D3(BJ)": -14.7, "PBE0-D3(BJ)": -11.0, "r²SCAN-D4": -16.1, "CCSD(T)": -19.7, "range": "8.7 kJ/mol, 55% of their mean size", "signs": "agree"}, "of_which_zero_point_kJ_mol": -9.3, "reaction_entropy_at_298_K_J_mol_K": -12.3, "ωB97M-V_reaction_free_energy_at_1_bar_kJ_mol": {"100 °C": -12.1, "200 °C": -10.2, "300 °C": -8.3, "400 °C": -6.3}, "paths": [{"whole_spin": "singlet", "tries": 264, "path": "The lowest found. A lower one may exist.", "stages": [{"saddle_between": "the reactants' complex and the products' complex, by descents in DFT", "imaginary_mode_cm-1": "198i", "enthalpy_over_the_free_reactants_at_298_K_kJ_mol": {"ωB97M-V": 28.2, "PW6B95-D3(BJ)": 29.8, "PBE0-D3(BJ)": 24.7, "r²SCAN-D4": 21.2, "CCSD(T)": 34.3, "range": "13.1 kJ/mol, 47% of their mean size", "signs": "agree"}, "of_which_zero_point_kJ_mol": 0.6, "entropy_at_298_K_J_mol_K": -172.8, "parting": ["Si–Cl 2.62 Å, order 0.46", "H–O 1.08 Å, order 0.62"], "forming": ["Si–O 1.76 Å, order 0.80", "H–Cl 1.72 Å, order 0.38"], "charge_on_the_first_reactants_atoms_e": -0.25, "structure_Å": "Cl 0.00 0.00 0.00; Si -1.84 0.74 1.71; H -1.83 -0.69 2.05; H -2.51 1.28 0.53; Cl -2.96 1.54 3.29; C 0.58 0.43 4.02; H -0.35 -0.13 4.23; H 1.22 -0.19 3.37; H 1.11 0.59 4.97; C 0.28 1.76 3.37; H 1.19 2.35 3.18; H -0.42 2.37 3.96; O -0.34 1.60 2.06; H 0.23 1.12 1.28"}]}], "rates": {"°C": [100, 200, 300, 400], "log10_rate_constant_cm3_per_molecule_and_s": {"ωB97M-V": [-19.4, -18.5, -17.8, -17.3], "PW6B95-D3(BJ)": [-19.7, -18.7, -18.0, -17.5], "PBE0-D3(BJ)": [-18.9, -18.1, -17.5, -17.1], "r²SCAN-D4": [-18.5, -17.7, -17.2, -16.8], "CCSD(T)": [-20.3, -19.1, -18.4, -17.8], "range": [1.8, 1.4, 1.2, 1.0]}, "ωB97M-V_log10_chance_per_collision": [-10.0, -9.1, -8.5, -8.1], "ωB97M-V_limited_at_300_°C_by": "a saddle", "ωB97M-V_tunnelling_factor_at_the_highest_saddle": [1.0, 1.0, 1.0, 1.0]}, "doubts": ["Some of these results are doubtful; see the notes after them."], "notes_on_the_results": {"doubts": ["On the potential the singlet saddle's descent towards the reactants stops in a strained form, about 21 kJ/mol over them. The way between the two wasn't sought, so the barrier may be higher."]}, "run_times": ["search over shapes, conformers and spins, with the learned potential OrbMol-v2, 4 runs (2 to 12 atoms): 10 to 43 s each on 4 vCPUs (AMD EPYC, Intel Xeon).", "ωB97X-D3(BJ) relaxations and vibrations, and single points in four functionals, in PySCF, 3 runs (2 to 9 atoms): 8 to 112 s each on 4 vCPUs (AMD EPYC, Intel Xeon).", "ωB97X-D3(BJ) relaxations and vibrations, and single points in four functionals, in PySCF (12 atoms): 227 s on 8 vCPUs (AMD EPYC).", "search for a reaction's path, with the learned potential OrbMol-v2, 2 runs (14 atoms): 318 to 543 s each on 16 vCPUs (AMD EPYC).", "ωB97X-D3(BJ) saddle search and vibrations, and single points in four functionals, in PySCF (14 atoms): 1,453 s on 8 vCPUs (AMD EPYC).", "CCSD(T) in a triple-zeta basis, and MP2 in that and a quadruple-zeta one, in PySCF (14 atoms): 779 s on 16 vCPUs (AMD EPYC).", "CCSD(T) in a triple-zeta basis, and MP2 in that and a quadruple-zeta one, in PySCF, 3 runs (2 to 9 atoms): 4 to 73 s each on 4 vCPUs (AMD EPYC, Intel Xeon).", "CCSD(T) in a triple-zeta basis, and MP2 in that and a quadruple-zeta one, in PySCF (12 atoms): 750 s on 8 vCPUs (AMD EPYC)."]}